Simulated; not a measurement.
{"series": "Adsorption of AlEt3 on bare oxides", "what_changes": "the oxide", "about": "These values are gathered from the members' own records, and the series may have further members that aren't given here. A pair of members is compared in the methods that have both. The methods disagree on it if two put it in opposite orders, each by more than any stated margin, and it's otherwise too close to tell if one is within that margin. Signs are counted likewise. A percentage is null where the mean size is within the margin. Agreement between methods doesn't show that they're right.", "quantities": [{"quantity": "adsorption energy, in eV", "methods_and_checks": ["Plane-wave PAW DFT, with one adsorbate in a periodic slab's cell. A learned potential proposed the poses, r²SCAN+rVV10 relaxed the best, and the other functionals took its lowest structure, which they relaxed again on metals and left as it was elsewhere, so another form may be lower in them. Each value is for the lowest structure found in which the adsorbate stays whole, counted from the clean slab and the free adsorbate, and is negative for binding. A member that reacted in every start, or in effect in its lowest structure, is missing. Reactions weren't searched for and no barrier was calculated, so a member with no remark on a lower product may be only metastable too. Members can also differ in their cell, as each one's coverage shows, and unlike surfaces in their slab's thickness and in how fully they're ended."], "members": [{"member": "bare MgO(100)", "note": "0.7 per nm²; Al bonded to the surface's O at 1.87 Å; counted from the monomer, though its vapour can be largely dimers; its class is unchecked against measurements", "r²SCAN+rVV10": -2.1, "rev-vdW-DF2": -1.72, "RPBE-D3": -2.17, "HSE06-D3": -2.47, "ωB97M-V": -2.11}, {"member": "bare α-Al₂O₃(0001)", "note": "0.7 per nm²; Al bonded to the surface's O at 1.87 Å; counted from the monomer, though its vapour can be largely dimers; the search also met a lower product of a reaction, at -4.64 eV in r²SCAN+rVV10; its class is unchecked against measurements", "r²SCAN+rVV10": -2.98, "rev-vdW-DF2": -2.56, "RPBE-D3": -2.56, "HSE06-D3": -3.16, "ωB97M-V": -2.96}, {"member": "bare α-quartz SiO₂(0001), closed by siloxane bridges", "note": "0.7 per nm²; no bond to the surface; counted from the monomer, though its vapour can be largely dimers; its class is unchecked against measurements", "r²SCAN+rVV10": -0.68, "rev-vdW-DF2": -0.58, "RPBE-D3": -0.62, "HSE06-D3": -0.79, "ωB97M-V": -0.77}, {"member": "bare anatase TiO₂(101)", "note": "0.9 per nm²; Al bonded to the surface's O at 1.82 Å; counted from the monomer, though its vapour can be largely dimers; the search also met a lower product of a reaction, at -2.50 eV in r²SCAN+rVV10; that product may have a partly filled band, so its energy may depend more than usual on the coverage; its class is unchecked against measurements; its own record has a doubt", "r²SCAN+rVV10": -2.02, "rev-vdW-DF2": -1.67, "RPBE-D3": -1.77, "HSE06-D3": -2.17, "ωB97M-V": -1.95}, {"member": "bare Cu₂O(111)", "note": "0.8 per nm²; C bonded to the surface's Cu at 1.97 Å; counted from a metastable form of the clean slab; counted from the monomer, though its vapour can be largely dimers; the search also met a lower product of a reaction, at -4.44 eV in r²SCAN+rVV10; its class is unchecked against measurements; its own record has a doubt", "r²SCAN+rVV10": -2.97, "rev-vdW-DF2": -2.52, "RPBE-D3": -2.91, "HSE06-D3": -3.35, "ωB97M-V": -3.3}, {"member": "bare wurtzite ZnO(10-10)", "note": "0.7 per nm²; Al bonded to the surface's O at 1.81 Å; counted from the monomer, though its vapour can be largely dimers; its class is unchecked against measurements", "r²SCAN+rVV10": -2.96, "rev-vdW-DF2": -2.46, "RPBE-D3": -2.71, "HSE06-D3": -2.96, "ωB97M-V": -2.93}, {"member": "bare β-Ga₂O₃(010)", "note": "0.7 per nm²; Al bonded to the surface's O at 1.79 Å, with 1 Al–C bond much stretched; counted from a metastable form of the clean slab; counted from the monomer, though its vapour can be largely dimers; the search also met a lower product of a reaction, at -5.26 eV in r²SCAN+rVV10; its class is unchecked against measurements; its own record has a doubt", "r²SCAN+rVV10": -3.33, "rev-vdW-DF2": -2.75, "RPBE-D3": -2.47, "HSE06-D3": -3.34, "ωB97M-V": -3.35}, {"member": "bare bixbyite Y₂O₃(111)", "note": "0.5 per nm²; Al bonded to the surface's O at 1.80 Å; counted from the monomer, though its vapour can be largely dimers; its class is unchecked against measurements", "r²SCAN+rVV10": -3.31, "rev-vdW-DF2": -2.85, "RPBE-D3": -2.81, "HSE06-D3": -3.53, "ωB97M-V": -3.36}, {"member": "bare monoclinic ZrO₂(-111)", "note": "0.8 per nm²; Al bonded to the surface's O at 1.79 Å; counted from the monomer, though its vapour can be largely dimers; its class is unchecked against measurements", "r²SCAN+rVV10": -2.63, "rev-vdW-DF2": -2.18, "RPBE-D3": -2.16, "HSE06-D3": -2.82, "ωB97M-V": -2.71}, {"member": "bare bixbyite In₂O₃(111)", "note": "0.6 per nm²; Al bonded to the surface's O at 1.82 Å; counted from the monomer, though its vapour can be largely dimers; the search also met a lower product of a reaction, at -3.41 eV in r²SCAN+rVV10; that product may have a partly filled band, so its energy may depend more than usual on the coverage; its class is unchecked against measurements; its own record has a doubt", "r²SCAN+rVV10": -2.61, "rev-vdW-DF2": -2.07, "RPBE-D3": -1.88, "HSE06-D3": -2.7, "ωB97M-V": -2.64}, {"member": "bare rutile SnO₂(110)", "note": "0.8 per nm²; Al bonded to the surface's O at 1.77 Å; counted from the monomer, though its vapour can be largely dimers; on a denser k-mesh than usual; this state may have a partly filled band, so its energy may depend more than usual on the coverage; the search also met a lower product of a reaction, at -4.64 eV in r²SCAN+rVV10; that product may have a partly filled band, so its energy may depend more than usual on the coverage; its class is unchecked against measurements; its own record has a doubt", "r²SCAN+rVV10": -2.46, "rev-vdW-DF2": -2.32, "RPBE-D3": -2.07}, {"member": "bare hexagonal La₂O₃(0001)", "note": "0.8 per nm²; Al bonded to the surface's O at 1.82 Å; counted from the monomer, though its vapour can be largely dimers; its class is unchecked against measurements", "r²SCAN+rVV10": -2.53, "rev-vdW-DF2": -2.11, "RPBE-D3": -1.99, "HSE06-D3": -2.86, "ωB97M-V": -2.57}, {"member": "bare monoclinic HfO₂(-111)", "note": "0.8 per nm²; Al bonded to the surface's O at 1.78 Å; counted from the monomer, though its vapour can be largely dimers; its class is unchecked against measurements", "r²SCAN+rVV10": -2.72, "rev-vdW-DF2": -2.23, "RPBE-D3": -2.16, "HSE06-D3": -2.86, "ωB97M-V": -2.79}], "agreement": {"margin": 0.05, "all methods": {"on_each_member's_sign": {"agree": 13, "disagree": 0}, "on_each_pair's_order": {"agree": 55, "disagree": 13, "too_close_to_tell": 10}}, "rev-vdW-DF2 against r²SCAN+rVV10": {"on_each_member's_sign": {"agree": 13, "disagree": 0}, "on_each_pair's_order": {"agree": 66, "disagree": 4, "too_close_to_tell": 8}, "mean_difference": 0.406, "mean_absolute_difference_as_percent_of_the_mean_size": 15.9, "mean_absolute_difference_in_changes_between_members_as_percent_of_their_mean_size": 20.9}, "RPBE-D3 against r²SCAN+rVV10": {"on_each_member's_sign": {"agree": 13, "disagree": 0}, "on_each_pair's_order": {"agree": 60, "disagree": 10, "too_close_to_tell": 8}, "mean_difference": 0.386, "mean_absolute_difference_as_percent_of_the_mean_size": 15.5, "mean_absolute_difference_in_changes_between_members_as_percent_of_their_mean_size": 43.6}, "HSE06-D3 against r²SCAN+rVV10": {"on_each_member's_sign": {"agree": 12, "disagree": 0}, "on_each_pair's_order": {"agree": 56, "disagree": 1, "too_close_to_tell": 9}, "mean_difference": -0.181, "mean_absolute_difference_as_percent_of_the_mean_size": 7.0, "mean_absolute_difference_in_changes_between_members_as_percent_of_their_mean_size": 19.6}, "ωB97M-V against r²SCAN+rVV10": {"on_each_member's_sign": {"agree": 12, "disagree": 0}, "on_each_pair's_order": {"agree": 60, "disagree": 0, "too_close_to_tell": 6}, "mean_difference": -0.05, "mean_absolute_difference_as_percent_of_the_mean_size": 2.7, "mean_absolute_difference_in_changes_between_members_as_percent_of_their_mean_size": 13.1}}}]}